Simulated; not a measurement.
{"material": "I4/mcm Ta₂Ni(110) on C2/m In₂Ge₂O₇(010)", "family": "metals on semiconductors and insulators", "design": {"substrate": "In2Ge2O7", "film": "Ta2Ni", "fit": 1}, "method": "One abrupt interface between two stoichiometric slabs in vacuum, at 0 K, with the film strained to the substrate. Indices are on the axes of each space group's standard setting. Each crystal was relaxed beforehand in r²SCAN+rVV10 in VASP. The learned potential PET-MAD ranked its faces and endings, and with D3 chose the arrangement, and but for magnetic metals and some other magnets set the film's thinning and inner displacements and each slab's far face, which DFT holds as they are. r²SCAN+rVV10 in our DFT code (PAW, 480 eV, dipole correction) relaxed up to 6 Å on each side of the interface, and the same atoms of each slab alone, for up to three pairs of endings. The values are those of the pair with the highest work of separation less the cost of its two cuts, which is the potential's less what the bare slabs gain in DFT. Band edges are those of the unstrained bulk crystals in HSE06, plus any spin–orbit shift from r²SCAN in VASP, lined up by the atoms' potentials in each slab's middle, and followed to the interface along any field there.", "check_against_measurements": {"summary": "The barriers were compared with published measurements on 249 pairs, whatever face was measured and with a pair's two barriers related by its measured gap, and were 0.45 eV off for electrons and 0.53 for holes (root mean square), with the largest misses on wide gaps. Their differences between two substrates under one metal beat predicting none, though for electrons only narrowly without the gaps of over 5 eV, but those between two metals on one substrate didn't: they were 0.44 eV off against 0.38, though 70% of those measured at 0.2 eV or more had the right sign. The works were compared with those of 62 pairs, mostly from liquid drops on ceramics or glass and then raised by 28% (the median by which the solid metals' calculated surface energies exceed their liquids' measured surface tensions), and were 0.76 J/m² too high on average, most of all on nitrides, SiC and diamond, and their differences were worse than predicting none (1.04 against 0.54 J/m²). The dipole is unchecked. Where two metals' barriers were calculated to differ by 0.65 eV or more, the measured difference was typically a third of that, so a ranking of metals is the calculation's, and may not hold in real contacts. The 25 electron barriers that were calculated at 0.6 eV or less, with 1.5 eV or more for holes, were 0.5 eV too low on average. About a fifth of the library was added after this comparison: most of its magnets, ordered alloys and semimetals, every crystal of over 24 atoms, and those with Pr, Nd or a noble gas. Eleven electron barriers with those metals, seven of them Cr's, were then 0.77 eV off, or 0.43 without Cr on BN, which was 2.2 eV too low. Three more were stopped unfinished.", "properties": {"electron barrier": {"bar": "missed, with an error in a change of substrate of 0.63 eV, against a bar of 0.40 and 1.31 for predicting no change", "least_change_taken_as_resolved": "0.65 eV"}, "hole barrier": {"bar": "missed, with an error in a change of substrate of 0.80 eV, against a bar of 0.40 and 1.71 for predicting no change", "least_change_taken_as_resolved": "0.8 eV"}}, "failed": {"a barrier's change between two metals on one substrate": "an error of 0.44 eV, against a bar of 0.40 and 0.38 for predicting no change", "work of separation": "an error in a change of 1.04 J/m², against a bar of 0.45 and 0.54 for predicting no change"}}, "known_limit": "Against measurements of liquid metals on crystals with a gap, this method's works of separation did worse than predicting no change. They are those of ideal, clean faces, and can be many times the measured ones, above all on diamond, SiC and nitrides.", "warnings": ["Nothing tests whether the two crystals would react, or whether this interface could be grown. Other faces, endings or oxygen contents can give very different values."], "caution": "Some of these results are doubtful; see the notes after them.", "substrate": {"formula": "In2Ge2O7", "space_group": "C2/m", "lattice_lengths_A": [6.693, 8.808, 4.938], "face": "(010)", "cells_in_the_ending": 1, "outer_planes_before_relaxing": "InO₂, Ge₂O₃ at 1.7 Å", "hse06_gap_eV": 3.88, "r2scan_rvv10_gap_without_spin_orbit_coupling_eV": 2.72, "spin_orbit_coupling_included": true, "bare_ionisation_energy_eV": 8.25, "bare_electron_affinity_eV": 4.37}, "film": {"formula": "Ta2Ni", "space_group": "I4/mcm", "lattice_lengths_A": [6.167, 6.167, 4.831], "face": "(110)", "cells_in_the_ending": 1, "outer_planes_before_relaxing": "Ta₂, Ta at 1.4 Å, Ni₂ at 2.2 Å, Ta at 3.0 Å", "note": "The lattice lengths are the unstrained crystal's, and the bare levels the strained film's.", "bare_work_function_eV": 3.96}, "fit": "3 cells of Ta₂Ni(110) on 2 of In₂Ge₂O₇(010), with [001] along [001], in 64.6 Å² and 164 atoms; the film is strained by +3.0% and −0.8% in the plane and −0.7% along its normal", "values": {"electron_barrier_eV": 0.01, "hole_barrier_eV": 3.87, "work_of_separation_J_per_m2": 3.62, "shortest_distance_across_A": 1.98, "interface_dipole_eV": -0.42}, "standard_errors": {"electron_barrier_eV": 0.2, "hole_barrier_eV": 0.2, "interface_dipole_eV": 0.2}, "definitions": {"electron_barrier_eV": "The substrate's conduction edge less the Fermi level.", "hole_barrier_eV": "The Fermi level less the substrate's valence edge.", "work_of_separation_J_per_m2": "The energy to part the interface into two relaxed slabs, with the film still strained.", "shortest_distance_across_A": "The shortest distance between an atom of the substrate and one of the film.", "interface_dipole_eV": "How far joining raises the film's levels against the substrate's, from where a common vacuum level puts them.", "standard_errors": "Rough allowances for tied endings, a field in a slab, charge in r²SCAN's bands or a semimetal's gap on the k-mesh. They aren't statistical, and leave out the method's own error."}, "search": ["the learned potential PET-MAD, with D3's dispersion, relaxed 30 placings of 3 pairs of endings, and has a work of separation of 3.73 J/m² for this one", "In₂Ge₂O₇ ends, before relaxing and in one cell of its face, in InO₂, Ge₂O₃ at 1.7 Å", "Ta₂Ni ends, before relaxing and in one cell of its face, in Ta₂, Ta at 1.4 Å, Ni₂ at 2.2 Å, Ta at 3.0 Å"], "other_endings": ["in the same DFT with Ta₂Ni ending in Ta, Ni₂ at 0.8 Å, Ta at 1.6 Å, Ta₂ at 3.0 Å, which ranks 0.60 J/m² behind: electron barrier 0.17 eV, hole barrier 3.70 eV, dipole −0.46 eV and work of separation 3.04 J/m² (its joined cell's furthest atom, of O, moved 0.59 Å; less sure, for charge in r²SCAN's own bands)"], "bonding": "shortest distance across 1.98 Å (Ta–O, the film's atom first); contacts within 1.17 times their covalent radii and 0.7 Å of both atoms' shortest: Ta–O 10.8 per nm² at 1.98–2.46 Å, Ta–In 6.2 per nm² at 2.71–2.93 Å", "structure": {"cell_A": [[4.938, 0.0, 0.0], [2.082, 13.077, 0.0], [0.0, 0.0, 48.0]], "symbols": "In O O Ge Ge O O O O O In In O O Ge Ge O O O O O In In O O Ge Ge O O O O O In In O O Ge Ge O O O O O In In O O Ge Ge O O O O O In In O O Ge Ge O O O O O In In O O Ge Ge O O O O O In In O O Ge Ge O O O O O In In O O Ge Ge O O O O O In In O O Ge Ge O O O O O In Ta Ni Ni Ta Ta Ta Ta Ni Ni Ta Ta Ta Ta Ni Ni Ta Ta Ta Ta Ni Ni Ta Ta Ta Ta Ni Ni Ta Ta Ta Ta Ni Ni Ta Ta Ta Ta Ni Ni Ta Ta Ta Ta Ni Ni Ta Ta Ta Ta Ni Ni Ta Ta Ta", "substrate_atoms": 110, "positions_from_the_learned_potential_A": [[4.22, 3.27, 7.37], [0.71, 1.85, 7.16], [2.79, 4.69, 7.16], [1.89, 5.06, 8.63], [1.62, 1.48, 8.63], [2.47, 0.0, 8.24], [5.45, 4.0, 8.93], [3.0, 2.54, 8.92], [2.84, 5.07, 10.11], [0.67, 1.47, 10.11], [4.22, 3.27, 10.53], [4.94, 0.0, 11.47], [4.9, 4.84, 11.75], [3.55, 1.7, 11.75], [2.55, 1.73, 13.19], [0.96, 4.81, 13.19], [1.76, 3.27, 13.19], [1.22, 0.59, 13.19], [2.29, 5.95, 13.19], [3.52, 1.7, 14.65], [4.93, 4.84, 14.65], [4.94, 0.0, 14.89], [4.22, 3.27, 15.89], [0.71, 1.57, 16.13], [2.8, 4.97, 16.13], [1.83, 5.0, 17.59], [1.68, 1.54, 17.59], [2.47, 0.0, 17.59], [5.44, 3.86, 17.59], [3.01, 2.68, 17.59], [2.8, 4.97, 19.06], [0.71, 1.57, 19.06], [4.22, 3.27, 19.3], [4.94, 0.0, 20.29], [4.93, 4.84, 20.53], [3.52, 1.7, 20.53], [2.55, 1.73, 22.0], [0.96, 4.81, 22.0], [1.76, 3.27, 22.0], [1.22, 0.59, 22.0], [2.29, 5.95, 22.0], [3.47, 1.69, 23.48], [4.95, 4.89, 23.49], [0.02, 0.01, 23.64], [4.22, 3.28, 24.63], [0.72, 1.66, 24.7], [2.98, 5.05, 25.21], [1.78, 4.94, 26.48], [1.57, 1.72, 26.22], [5.79, 6.38, 26.65], [0.73, 3.57, 26.24], [3.23, 2.31, 26.31], [2.37, 4.46, 28.11], [1.09, 1.71, 28.0], [3.78, 2.17, 28.3], [2.8, 9.81, 7.37], [4.22, 8.39, 7.16], [6.3, 11.22, 7.16], [5.4, 11.6, 8.63], [5.13, 8.02, 8.63], [1.04, 6.54, 8.24], [4.02, 10.54, 8.93], [1.57, 9.08, 8.92], [6.35, 11.6, 10.11], [4.18, 8.01, 10.11], [2.8, 9.81, 10.53], [3.51, 6.54, 11.47], [3.47, 11.38, 11.75], [2.12, 8.24, 11.75], [6.06, 8.27, 13.19], [4.47, 11.34, 13.19], [5.27, 9.81, 13.19], [4.73, 7.13, 13.19], [5.8, 12.49, 13.19], [2.09, 8.24, 14.65], [3.5, 11.38, 14.65], [3.51, 6.54, 14.89], [2.8, 9.81, 15.89], [4.22, 8.11, 16.13], [6.31, 11.5, 16.13], [5.34, 11.54, 17.59], [5.19, 8.07, 17.59], [5.98, 6.54, 17.59], [4.01, 10.4, 17.59], [1.58, 9.22, 17.59], [6.31, 11.5, 19.06], [4.22, 8.11, 19.06], [2.8, 9.81, 19.3], [3.51, 6.54, 20.29], [3.5, 11.38, 20.53], [2.09, 8.24, 20.53], [6.06, 8.27, 22.0], [4.47, 11.34, 22.0], [5.27, 9.81, 22.0], [4.73, 7.13, 22.0], [5.8, 12.49, 22.0], [2.08, 8.21, 23.5], [3.51, 11.36, 23.48], [3.52, 6.55, 23.7], [2.79, 9.8, 24.69], [4.22, 8.05, 25.08], [6.27, 11.57, 24.9], [5.15, 11.8, 26.2], [5.31, 8.06, 26.46], [3.93, 13.02, 26.21], [4.11, 10.39, 26.34], [1.74, 9.14, 26.44], [6.1, 12.01, 27.68], [4.64, 8.34, 28.13], [2.94, 10.33, 28.08], [5.83, 10.63, 40.84], [4.66, 8.45, 40.4], [2.19, 8.45, 40.42], [3.36, 10.63, 39.55], [5.88, 9.24, 38.22], [5.78, 12.02, 38.22], [3.37, 10.63, 36.84], [2.19, 8.45, 36.08], [4.66, 8.45, 36.09], [5.83, 10.62, 35.31], [3.41, 9.25, 33.95], [3.31, 12.02, 33.93], [5.83, 10.63, 32.54], [4.65, 8.45, 31.83], [2.19, 8.46, 31.81], [3.35, 10.64, 30.89], [5.83, 9.14, 29.76], [5.79, 11.98, 29.65], [1.15, 1.91, 40.84], [2.06, 12.81, 40.4], [4.53, 12.81, 40.42], [3.62, 1.91, 39.55], [1.2, 0.52, 38.22], [1.1, 3.3, 38.22], [3.62, 1.91, 36.84], [4.53, 12.8, 36.08], [2.07, 12.8, 36.09], [1.15, 1.91, 35.31], [3.68, 0.53, 33.94], [3.57, 3.29, 33.93], [1.15, 1.92, 32.55], [2.07, 12.8, 31.77], [4.54, 12.79, 31.79], [3.62, 1.88, 31.02], [1.24, 0.58, 29.75], [1.12, 3.42, 29.66], [3.49, 6.27, 40.84], [2.32, 4.09, 40.4], [4.79, 4.09, 40.42], [1.02, 6.27, 39.55], [3.54, 4.88, 38.22], [3.44, 7.66, 38.22], [1.02, 6.27, 36.84], [4.79, 4.09, 36.08], [2.32, 4.09, 36.09], [3.49, 6.27, 35.31], [1.08, 4.88, 33.93], [5.91, 7.65, 33.95], [3.49, 6.26, 32.54], [2.32, 4.09, 31.77], [4.8, 4.08, 31.78], [1.01, 6.29, 30.96], [3.53, 4.96, 29.71], [3.47, 7.65, 29.71]], "relaxed_positions_A": [[4.22, 3.27, 7.37], [0.71, 1.85, 7.16], [2.79, 4.69, 7.16], [1.89, 5.06, 8.63], [1.62, 1.48, 8.63], [2.47, 0.0, 8.24], [5.45, 4.0, 8.93], [3.0, 2.54, 8.92], [2.84, 5.07, 10.11], [0.67, 1.47, 10.11], [4.22, 3.27, 10.53], [4.94, 0.0, 11.47], [4.9, 4.84, 11.75], [3.55, 1.7, 11.75], [2.55, 1.73, 13.19], [0.96, 4.81, 13.19], [1.76, 3.27, 13.19], [1.22, 0.59, 13.19], [2.29, 5.95, 13.19], [3.52, 1.7, 14.65], [4.93, 4.84, 14.65], [4.94, 0.0, 14.89], [4.22, 3.27, 15.89], [0.71, 1.57, 16.13], [2.8, 4.97, 16.13], [1.83, 5.0, 17.59], [1.68, 1.54, 17.59], [2.47, 0.0, 17.59], [5.44, 3.86, 17.59], [3.01, 2.68, 17.59], [2.8, 4.97, 19.06], [0.71, 1.57, 19.06], [4.22, 3.27, 19.3], [4.94, 0.0, 20.29], [4.93, 4.84, 20.53], [3.52, 1.7, 20.53], [2.55, 1.73, 22.0], [0.96, 4.81, 22.0], [1.76, 3.27, 22.0], [1.22, 0.59, 22.0], [2.29, 5.95, 22.0], [3.47, 1.7, 23.46], [4.93, 4.88, 23.47], [0.03, 0.01, 23.68], [4.22, 3.29, 24.65], [0.74, 1.72, 24.65], [2.97, 5.04, 25.18], [1.79, 4.95, 26.47], [1.57, 1.72, 26.19], [5.74, 6.36, 26.49], [0.75, 3.57, 26.24], [3.24, 2.29, 26.31], [2.42, 4.54, 28.08], [1.07, 1.66, 27.96], [3.77, 2.18, 28.32], [2.8, 9.81, 7.37], [4.22, 8.39, 7.16], [6.3, 11.22, 7.16], [5.4, 11.6, 8.63], [5.13, 8.02, 8.63], [1.04, 6.54, 8.24], [4.02, 10.54, 8.93], [1.57, 9.08, 8.92], [6.35, 11.6, 10.11], [4.18, 8.01, 10.11], [2.8, 9.81, 10.53], [3.51, 6.54, 11.47], [3.47, 11.38, 11.75], [2.12, 8.24, 11.75], [6.06, 8.27, 13.19], [4.47, 11.34, 13.19], [5.27, 9.81, 13.19], [4.73, 7.13, 13.19], [5.8, 12.49, 13.19], [2.09, 8.24, 14.65], [3.5, 11.38, 14.65], [3.51, 6.54, 14.89], [2.8, 9.81, 15.89], [4.22, 8.11, 16.13], [6.31, 11.5, 16.13], [5.34, 11.54, 17.59], [5.19, 8.07, 17.59], [5.98, 6.54, 17.59], [4.01, 10.4, 17.59], [1.58, 9.22, 17.59], [6.31, 11.5, 19.06], [4.22, 8.11, 19.06], [2.8, 9.81, 19.3], [3.51, 6.54, 20.29], [3.5, 11.38, 20.53], [2.09, 8.24, 20.53], [6.06, 8.27, 22.0], [4.47, 11.34, 22.0], [5.27, 9.81, 22.0], [4.73, 7.13, 22.0], [5.8, 12.49, 22.0], [2.1, 8.22, 23.47], [3.48, 11.35, 23.45], [3.53, 6.56, 23.72], [2.78, 9.81, 24.71], [4.22, 8.08, 25.06], [6.25, 11.58, 24.9], [5.12, 11.82, 26.19], [5.31, 8.06, 26.43], [3.89, 13.02, 26.02], [4.08, 10.41, 26.34], [1.73, 9.13, 26.41], [6.02, 12.12, 27.67], [4.63, 8.3, 28.08], [3.0, 10.25, 28.14], [5.83, 10.64, 40.89], [4.67, 8.46, 40.45], [2.2, 8.46, 40.47], [3.37, 10.64, 39.6], [5.89, 9.24, 38.27], [5.78, 12.02, 38.27], [3.37, 10.63, 36.89], [2.2, 8.45, 36.13], [4.67, 8.45, 36.14], [5.84, 10.63, 35.36], [3.42, 9.27, 33.98], [3.31, 12.02, 33.96], [5.83, 10.64, 32.58], [4.65, 8.46, 31.88], [2.21, 8.44, 31.82], [3.35, 10.65, 30.91], [5.81, 9.2, 29.82], [5.78, 11.97, 29.64], [1.15, 1.92, 40.89], [2.07, 12.81, 40.45], [4.54, 12.82, 40.47], [3.62, 1.92, 39.6], [1.21, 0.53, 38.27], [1.1, 3.31, 38.27], [3.63, 1.92, 36.89], [4.54, 12.81, 36.13], [2.07, 12.81, 36.14], [1.16, 1.91, 35.36], [3.68, 0.53, 33.97], [3.58, 3.29, 33.97], [1.16, 1.9, 32.62], [2.07, 12.8, 31.8], [4.54, 12.79, 31.8], [3.63, 1.89, 31.02], [1.22, 0.6, 29.75], [1.11, 3.36, 29.73], [3.49, 6.28, 40.89], [2.33, 4.1, 40.45], [4.79, 4.1, 40.47], [1.03, 6.28, 39.6], [3.55, 4.89, 38.27], [3.44, 7.67, 38.27], [1.03, 6.27, 36.89], [4.8, 4.09, 36.13], [2.33, 4.09, 36.14], [3.5, 6.27, 35.36], [1.08, 4.88, 33.97], [5.92, 7.66, 33.98], [3.5, 6.26, 32.58], [2.32, 4.08, 31.82], [4.8, 4.09, 31.81], [1.01, 6.29, 30.95], [3.49, 4.95, 29.73], [3.55, 7.62, 29.7]], "largest_force_eV_per_A": 0.056}, "notes_on_the_results": {"warnings": ["The Fermi level has reached r²SCAN's own conduction band, whose carriers hold it back, so the barriers are less sure. The edges are read just behind the relaxed atoms."]}, "run_times": ["structure search with the learned potential PET-MAD and D3 (164 atoms): 562 s on 16 vCPUs (AMD EPYC).", "r²SCAN+rVV10 potentials and edges of a bulk crystal in our DFT code (11 atoms): 6 s on 16 vCPUs (AMD EPYC).", "HSE06 band edges of a bulk crystal in our DFT code (11 atoms): 14 s on 16 vCPUs (Intel Xeon).", "r²SCAN+rVV10 relaxation of a slab in our DFT code, 5 runs (54 to 164 atoms): 101 to 777 s each on 16 vCPUs (AMD EPYC, Intel Xeon).", "r²SCAN+rVV10 single point of a slab in our DFT code, 2 runs (164 atoms): 355 to 396 s each on 60 vCPUs (AMD EPYC).", "r²SCAN+rVV10 single point of a slab in our DFT code, 3 runs (54 to 110 atoms): 91 to 432 s each on 16 vCPUs (AMD EPYC, Intel Xeon)."]}